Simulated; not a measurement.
{"formula": "Nb12Au3Al", "space_group": "Pmmm", "property": "orbital make-up of the electronic states", "method": {"name": "r²SCAN, with Löwdin's projections of the states", "program": "our DFT code", "known_error": "In our tests on 61 crystals, our DFT code and VASP agreed within 0.05 eV on a centre and 1 point on a share nine times in ten, but another choice of orbitals often changes a share by 10 to 60% of itself, and typically moves a centre by 0.1 eV, or by 0.3 for an early metal's d and 0.7 for a metal's p."}, "notes": ["Our DFT code projects the states on free atoms' orbitals, made orthogonal by Löwdin's method, and our own script averages over energy, so counts and shares are approximate.", "A shell's centre is the mean energy of the middle 80% of its filled states, over all its element's atoms, and its marks are the means around their 10% and 90% points. Its count includes its share of the bonds, so a formally empty shell has one too.", "Energies are from the Fermi level, and states are counted down to −12 eV, or −17 for Nb 4d and Al 3p. A shell may have gaps between its marks, so its centre is a mean and needn't be a level. Weight in a distant band can pull a mark far out, and the centre too.", "Densities of states are of both spins, and are converged to about 5%, except beside narrow peaks and in dips. Those at the Fermi level are averaged over about 0.1 eV, so beside a steep edge they take in its tail.", "The rest of the states lies in shells that aren't named, such as most elements' outer s, or in no orbital, as between the atoms. Most metals' empty p shells aren't projected on, so their neighbours' counts and shares take in part of that weight.", "These states are calculated without spin–orbit coupling, which would split Au 5d."], "values": {"filled_shells": {"Nb 4d": {"electrons_per_atom": 4.3, "centre_eV": -2.0, "lower_mark_eV": -5.0, "upper_mark_eV": -0.4}, "Au 5d": {"electrons_per_atom": 9.4, "centre_eV": -5.74, "lower_mark_eV": -6.1, "upper_mark_eV": -4.2}, "Al 3p": {"electrons_per_atom": 2.2, "centre_eV": -2.69, "lower_mark_eV": -4.2, "upper_mark_eV": -1.0}}, "states_at_the_fermi_level_per_eV_per_atom": 1.39, "mean_states_per_eV_per_atom_in_ranges_from_the_fermi_level": {"−1.5 to 0 eV": 0.92, "−0.3 to 0 eV": 1.21, "0 to 0.3 eV": 1.31, "0 to 1.5 eV": 0.74}, "shares_at_the_fermi_level_percent": {"Nb 4d": 86, "Au 5d": 4, "Al 3p": 1, "the rest": 8}, "states_at_the_fermi_level_per_eV_per_atom_of_its_element": {"Nb 4d": 1.59, "Au 5d": 0.31, "Al 3p": 0.33}}, "structure": {"cell": {"a": 5.203, "b": 5.217, "c": 10.421}, "sites": [["Nb", "2i", 0.2479, 0, 0], ["Nb", "2j", 0.2536, 0, 0.5], ["Nb", "2r", 0, 0.5, 0.1218], ["Nb", "2r", 0, 0.5, 0.3707], ["Nb", "4v", 0.5, 0.2506, 0.2561], ["Au", "1f", 0.5, 0.5, 0], ["Au", "2q", 0, 0, 0.2481], ["Al", "1h", 0.5, 0.5, 0.5]], "relaxed_in": "r²SCAN", "starting_structure": "a guess, made by putting other elements into another crystal's structure, and relaxing or resizing it with learned potentials"}, "ground_state": {"method": "r²SCAN", "program": "our DFT code", "energy_above_hull_meV_per_atom": 6, "magnetic_order": "none"}, "notes_on_the_results": {"notes": ["Within 1.5 eV of the Fermi level the density of states, per eV and atom and averaged over about 0.1 eV, is highest (1.39) at the Fermi level. It stays above half of that from −0.33 to +0.68 eV. Within 1.5 eV of the Fermi level it is lowest (0.39) at +1.10 eV."]}, "run_times": {"this_property": ["Our DFT code, r²SCAN single point with density of states (16 atoms, 196 k-points, 1,183-point k-mesh for the density of states): 46 s on 16 vCPUs (AMD EPYC)."]}}